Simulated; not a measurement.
{"formula": "LiB15", "space_group": "Imma", "property": "band gap", "method": {"name": "HSE06, without phonons or spin–orbit coupling, but for the values that name the coupling", "program": "dft", "known_error": "In our tests on 27 semiconductors to which it gave under 1 eV, HSE06 missed the measured gap by 0.2 eV on average."}, "notes": ["The change that spin–orbit coupling makes to the gap is from HSE06 made self-consistent with it.", "Coordinates of k are in the reciprocal axes of the conventional cell."], "caution": "Some of these results are doubtful; see the notes after them.", "values": {"band_gap_eV": 0.19, "gap_type": "direct", "valence_top_at": "zone-boundary point k = (0, 1, 0)", "conduction_bottom_at": "zone-boundary point k = (0, 1, 0)", "least_direct_gap_eV": 0.19, "band_gap_with_spin_orbit_eV": 0.19, "least_direct_gap_with_spin_orbit_eV": 0.19}, "structure": {"cell": {"a": 5.841, "b": 10.181, "c": 8.35}, "sites": [["Li", "4e", 0, 0.25, 0.1773], ["B", "4e", 0, 0.25, 0.7566], ["B", "8h", 0, 0.1033, 0.6519], ["B", "8h", 0, 0.1479, 0.9024], ["B", "8h", 0, 0.1649, 0.4501], ["B", "16j", 0.1598, 0.0473, 0.3334], ["B", "16j", 0.2469, 0.0824, 0.5343]], "relaxed_in": "r²SCAN", "starting_structure": "a guess, made by putting other elements into another crystal's structure, and relaxing or resizing it with learned potentials"}, "ground_state": {"method": "r²SCAN", "program": "dft", "energy_above_hull_meV_per_atom": 0, "band_gap_eV": 0.0, "magnetic_order": "none"}, "notes_on_the_results": {"notes": ["In so narrow a gap the coupling may have inverted the bands, which this calculation doesn't check.", "The remaining notes are on the crystal's structure and ground state.", "The ground state's bands, in r²SCAN, touch or overlap only slightly, and that functional can close a real gap."]}, "run_times": {"this_property": ["HSE06 single point with band energies, 5 runs (32 atoms, bands at 4 k-points): from 17 s (45 k-points) to 33 s (75 k-points) on 16 vCPUs (AMD EPYC), summing to 1.8 min.", "r²SCAN+SOC single point with band energies (32 atoms, 144 k-points, with a search for the band edges over many further k-points): 18 s on 16 vCPUs (AMD EPYC).", "HSE06+SOC single point with band energies, 3 runs (32 atoms, 45 k-points): from 2.1 min (bands at 4 k-points) to 2.6 min (bands at 3 k-points) on 16 vCPUs (AMD EPYC), summing to 6.9 min.", "Together these used 2.4 vCPU-hours."]}}